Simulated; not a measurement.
{"property": "how strain changes a point defect's energies", "host": "monoclinic HfO2", "formula": "HfO2", "defect": "an interstitial F paired with an interstitial H", "symbol": "F_i–H_i", "method": "Plane-wave PAW DFT, in a supercell of 144 sites with one k-point away from Γ, Gaussian smearing of 0.01 eV and no symmetry, at 0 K and without vibrations, dispersion or spin–orbit coupling. Each charge starts from its own lowest site, structure and spin, which a search of many sites, rebonded shapes and random moves had found in r²SCAN and HSE06, without strain and with an older build. HSE06 relaxed the atoms to 0.005 eV/Å without strain, and to 0.01 at each strain of the series. DD-r²SCAN and r²SCAN each moved the atoms again, without strain. Each method has its own lattice and elastic constants, and its cutoff's middle is 510 eV in HSE06, 570 eV in DD-r²SCAN and 570 eV in r²SCAN. DD-r²SCAN is a dielectric-dependent global hybrid on r²SCAN, whose 22.0% of exact exchange is the inverse of r²SCAN's optical permittivity. Each relaxed cell was searched for lower electronic states, with an open shell's net spin held. A strained one starts from the unstrained structure and magnetic order, so another form may come lower under strain. Dipoles come from the stress less the perfect supercell's, averaged over the defect's own symmetry. Charged formation energies have Kumagai and Oba's correction, with r²SCAN's static permittivity and its slope in the strain. Their dipoles take the band edge's own slope, in place of the program's estimated offset.", "known_error": "Against measurements, and as a share of their mean size, HSE06 missed the volumes of 12 dopants in Si, Ge, GaAs and diamond by 20% on average, the pressure shifts of 16 levels in Si, Ge, GaAs and InP by 19%, and the traceless dipoles of 6 defects in Si and diamond by 26%, with every clear sign right. Most of those levels' shifts are largely the band's own. No other host was checked, and so no oxide or nitride.", "definitions": "Strain and stress are positive in tension. The conventional cell's a lies along x and its b in the plane of x and y, and tensors are listed as xx, yy, zz, yz, xz and xy. The elastic dipole is minus the formation energy's slope in the strain, with the atoms' chemical potentials fixed. The relaxation volume is that energy's slope in the pressure, where 1 Å³ is 6.24 meV/GPa. It's the crystal's change of volume at a fixed number of sites. An atom's listed neighbours are only its nearest, and may leave out bonds that are over about a tenth longer. A charged defect's values depend on where its electrons go, and have the Fermi level tied to the valence band's top unless they name the conduction band. Where a strain splits either edge, dipoles and slopes take its mean, while the series takes the highest valence state and the lowest conduction one. Under biaxial strain the crystal is a film on the named plane with a free face, and under uniaxial stress a bar along the named direction with free sides, both by linear elasticity. The values hold only for the printed form and its copies under the host's symmetry. Any form on an unlike site or along an unlike bond wasn't strained, though it can lie close in energy and have slopes of the other sign.", "notes": ["By the search it can also take the charge -2, at which it wasn't strained.", "All the methods share a supercell and k-point that needn't have the host's symmetry. Where an unpaired electron has nearly equal orbitals to choose from, that can pick one or turn the dipole."], "host_crystal": {"space_group": "P2_1/c", "a_b_c_Å": {"HSE06": [5.127, 5.174, 5.302], "DD-r²SCAN": [5.102, 5.164, 5.274], "r²SCAN": [5.113, 5.182, 5.295]}, "β_in_HSE06_degrees": 99.6, "volume_per_atom_Å3": {"HSE06": 11.56, "DD-r²SCAN": 11.42, "r²SCAN": 11.53}, "bulk_modulus_GPa": {"HSE06": 209, "DD-r²SCAN": 202, "r²SCAN": 195}, "elastic_constants_in_HSE06_GPa": {"C11": 358, "C12": 180, "C13": 107, "C15": 45, "C22": 421, "C23": 174, "C25": -9, "C33": 305, "C35": 2, "C44": 97, "C46": -11, "C55": 101, "C66": 141}, "band_gap_eV": {"HSE06": 5.72, "DD-r²SCAN": 6.59, "r²SCAN": 4.59}, "gap_under_pressure_meV_per_GPa": {"HSE06": 0.4, "DD-r²SCAN": 7.8, "r²SCAN": 5.4}, "dipole_to_add_per_unit_charge_for_the_conduction_band_in_HSE06_eV": [0.9, 1.7, -2.1, 0.0, -2.7, 0.0]}, "states": [{"charge": 1, "net_spin_μB": 1, "structure_in_HSE06": {"point_group_within_0.04_Å": "1", "in_words": "One F lies between the sites, with 1 O at 2.12 Å, 2 Hf at 2.22 to 2.31 Å, 1 O at 2.29 Å, 1 Hf at 2.49 Å and 2 O at 2.51 to 2.52 Å. One H lies between the sites, with 1 O at 0.97 Å. One O has 1 F at 2.12 Å, 3 Hf at 2.17 to 2.22 Å, 1 O at 2.24 Å and 1 O at 2.55 Å, and lies 0.67 Å from a site of O, which in the perfect crystal has 3 neighbours at a mean 2.08 Å. In all, the count of empty sites is 0, and that of guests and atoms off their own sites 4. The largest moments, in μB, are 0.67 on O and 0.19 on O.", "nearest_atoms_Å": ["O 0.70 -0.38 -2.29", "F 0.00 -1.24 -0.48", "O -0.21 0.39 1.12", "H -0.50 1.15 1.65", "Hf -0.37 -1.50 -3.81", "Hf -1.20 -1.53 1.48", "Hf -0.78 0.75 -1.09", "Hf 2.14 -1.91 -1.57", "O 0.92 -0.03 -4.49", "O -2.35 -0.40 -0.13", "O 1.03 -3.49 -0.88", "O 1.36 -2.57 -3.41"]}, "Bader_charges_and_volumes_in_HSE06": "F -0.78 e and 10.4 Å³; H +0.60 e and 1.5 Å³; O -0.89 e and 10.8 Å³; the perfect host's Hf +2.77 e and 9.8 Å³; the perfect host's O -1.39 e and 12.5 Å³", "elastic_dipole_eV": {"HSE06": [0.8, 8.0, 3.2, 1.7, 2.2, 2.3], "DD-r²SCAN": [0.4, 8.0, 3.3, 1.8, 2.3, 2.1], "r²SCAN": [0.7, 7.4, 3.0, 1.5, 2.6, 2.8]}, "relaxation_volume_Å3": {"HSE06": 1.9, "DD-r²SCAN": 1.4, "r²SCAN": 1.4}, "relaxation_volume_with_the_Fermi_level_at_the_conduction_band_Å3": {"HSE06": 1.9, "DD-r²SCAN": 2.6, "r²SCAN": 2.3}, "slopes_of_the_formation_energy": {"meV_per_%_of_biaxial_strain": {"(0 0 1)": {"HSE06": -51, "DD-r²SCAN": -45, "r²SCAN": -44}}, "meV_per_%_of_strain_under_uniaxial_stress": {"[1 0 0]": {"HSE06": 37, "DD-r²SCAN": 42, "r²SCAN": 38}}}}, {"charge": 0, "net_spin_μB": 0, "structure_in_HSE06": {"point_group_within_0.1_Å": "1", "in_words": "One H lies between the sites, with 1 O at 0.96 Å. One F lies between the sites, with 1 Hf at 2.11 Å, 2 O at 2.24 to 2.26 Å, 1 Hf at 2.31 Å, 1 Hf at 2.48 Å and 1 O at 2.49 Å. One O has 1 H at 0.96 Å, 3 Hf at 2.19 to 2.35 Å, 1 F at 2.24 Å and 2 O at 2.49 to 2.61 Å, and lies 0.60 Å from a site of O, which in the perfect crystal has 3 neighbours at a mean 2.08 Å. The host's other largest moves are O by 0.53 Å.", "nearest_atoms_Å": ["O 0.02 0.33 0.29", "H -0.29 1.10 0.78", "F 0.28 -1.43 -1.07", "O 0.82 2.60 0.92", "Hf -0.94 -1.63 0.64", "Hf 2.08 1.08 0.23", "O 0.88 -0.56 -3.07", "Hf -0.47 0.55 -1.99", "O 0.76 -2.73 1.00", "Hf 2.29 -1.95 -2.43", "O -2.08 -0.51 -1.01"]}, "Bader_charges_and_volumes_in_HSE06": "H +0.60 e and 1.4 Å³; F -0.81 e and 10.2 Å³; O -1.32 e and 11.0 Å³", "elastic_dipole_eV": {"HSE06": [2.4, 6.3, 8.8, -0.2, 1.2, 3.0], "DD-r²SCAN": [2.4, 5.8, 10.3, -0.4, 1.5, 3.1], "r²SCAN": [2.8, 5.9, 10.0, -0.4, 1.3, 3.0]}, "relaxation_volume_Å3": {"HSE06": 4.4, "DD-r²SCAN": 5.1, "r²SCAN": 5.3}, "slopes_of_the_formation_energy": {"meV_per_%_of_biaxial_strain": {"(0 0 1)": {"HSE06": -1, "DD-r²SCAN": 21, "r²SCAN": 13}}, "meV_per_%_of_strain_under_uniaxial_stress": {"[1 0 0]": {"HSE06": 18, "DD-r²SCAN": 14, "r²SCAN": 11}}}}], "levels": [{"transition": "(+1/0)", "above_the_valence_band_eV": {"HSE06": 0.94, "DD-r²SCAN": 1.45, "r²SCAN": 0.33}, "growth_of_its_distance_from_the_valence_band_meV_per_GPa": {"HSE06": 16, "DD-r²SCAN": 23, "r²SCAN": 24}, "growth_of_its_distance_from_the_conduction_band_meV_per_GPa": {"HSE06": -15, "DD-r²SCAN": -15, "r²SCAN": -19}}], "agreement_of_the_methods": "Each of the defect's volumes and slopes has 3 methods. Of the 9 that aren't close to zero, they differ on the sign of 1 (the biaxial slope for the charge 0 on (0 0 1)), and their range is a median 26% of the largest size. They agree on the order of the charges' volumes.", "series_in_HSE06": {"hydrostatic_pressure": {"volume_change_%": [-1.5, 0.0, 1.5], "pressure_GPa": [3.05, 0.0, -3.16], "band_gap_eV": [5.732, 5.718, 5.723], "charge_+1": {"change_in_formation_energy_meV": [32, 0, -45], "the_same_at_the_conduction_band_meV": [46, 0, -40], "mean_distance_from_F_to_its_2_nearest_O_Å": [2.214, 2.208, 2.201], "mean_distance_from_H_to_its_1_nearest_O_Å": [0.966, 0.967, 0.968]}, "charge_0": {"change_in_formation_energy_meV": [95, 0, -80], "mean_distance_from_H_to_its_1_nearest_O_Å": [0.964, 0.964, 0.965], "mean_distance_from_F_to_its_2_nearest_Hf_Å": [2.208, 2.207, 2.201]}, "(+1/0)_above_the_valence_band_eV": [1.0, 0.938, 0.903]}, "biaxial_strain_on_(0 0 1)": {"strain_%": [-2.0, -1.0, 0.0, 1.0, 2.0], "stress_GPa": [-8.91, -4.41, 0.0, 4.24, 8.28], "volume_change_per_unit_strain": 1.08, "band_gap_eV": [5.882, 5.782, 5.718, 5.67, 5.63], "rise_of_the_valence_top_beyond_its_mean_slope_meV": [-37, -8, 0, -7, -28], "charge_+1": {"change_in_formation_energy_meV": [103, 50, 0, -56, -122], "the_same_at_the_conduction_band_meV": [266, 114, 0, -104, -210], "mean_distance_from_F_to_its_2_nearest_O_Å": [2.212, 2.21, 2.208, 2.204, 2.203], "mean_distance_from_H_to_its_1_nearest_O_Å": [0.967, 0.967, 0.967, 0.967, 0.968]}, "charge_0": {"change_in_formation_energy_meV": [20, 3, 0, -4, -18], "mean_distance_from_H_to_its_1_nearest_O_Å": [0.963, 0.964, 0.964, 0.965, 0.967], "mean_distance_from_F_to_its_2_nearest_Hf_Å": [2.227, 2.22, 2.207, 2.185, 2.163]}, "(+1/0)_above_the_valence_band_eV": [0.855, 0.891, 0.938, 0.99, 1.041]}, "uniaxial_stress_along_[1 0 0]": {"strain_%": [-1.0, 0.0, 1.0], "stress_GPa": [-2.48, 0.0, 2.59], "volume_change_per_unit_strain": 0.49, "band_gap_eV": [5.737, 5.718, 5.7], "charge_+1": {"change_in_formation_energy_meV": [-38, 0, 32], "the_same_at_the_conduction_band_meV": [-19, 0, 14], "mean_distance_from_F_to_its_2_nearest_O_Å": [2.212, 2.208, 2.203], "mean_distance_from_H_to_its_1_nearest_O_Å": [0.967, 0.967, 0.968]}, "charge_0": {"change_in_formation_energy_meV": [-20, 0, 11], "mean_distance_from_H_to_its_1_nearest_O_Å": [0.964, 0.964, 0.966], "mean_distance_from_F_to_its_2_nearest_Hf_Å": [2.238, 2.207, 2.177]}, "(+1/0)_above_the_valence_band_eV": [0.955, 0.938, 0.917]}}, "run_times": ["HSE06 relaxation and search for lower states of the perfect supercell, in the DFT code (144 atoms): 42 s on one H200.", "HSE06 relaxation and search for lower states, in the DFT code, 2 runs (146 atoms): 44 to 46 s each on one H200.", "HSE06 relaxations and searches for lower states under strain of the perfect supercell, in the DFT code, 2 runs (144 atoms): 76 to 92 s each on one H200.", "HSE06 relaxations and searches for lower states under strain of the perfect supercell, in the DFT code (144 atoms): 138 s on one H100.", "HSE06 relaxations and searches for lower states under strain, in the DFT code, 2 runs (146 atoms): 296 to 369 s each on one H200.", "DD-r²SCAN relaxation and search for lower states of the perfect supercell, in the DFT code (144 atoms): 56 s on one H200.", "DD-r²SCAN relaxation and search for lower states, in the DFT code, 2 runs (146 atoms): 59 to 61 s each on one H200.", "r²SCAN relaxation and search for lower states of the perfect supercell, in the DFT code (144 atoms): 178 s on 16 vCPUs (AMD EPYC).", "r²SCAN relaxation and search for lower states, in the DFT code, 2 runs (146 atoms): 142 to 276 s each on 16 vCPUs (AMD EPYC)."]}